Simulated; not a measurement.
{"formula": "NaCaF3", "space_group": "Pnma", "property": "orbital make-up of the electronic states", "method": {"name": "r²SCAN, with Löwdin's projections of the states", "program": "our DFT code", "known_error": "In our tests on 61 crystals, our DFT code and VASP agreed within 0.05 eV on a centre and 1 point on a share nine times in ten, but another choice of orbitals often changes a share by 10 to 60% of itself, and typically moves a centre by 0.1 eV, or by 0.3 for an early metal's d and 0.7 for a metal's p."}, "notes": ["Our DFT code projects the states on free atoms' orbitals, made orthogonal by Löwdin's method, and our own script averages over energy, so counts and shares are approximate.", "A shell's centre is the mean energy of the middle 80% of its filled states, over all its element's atoms, and its marks are the means around their 10% and 90% points. Its count includes its share of the bonds, so a formally empty shell has one too.", "What a shell has below the lowest energy that is counted, as in the 2s bands of N, O and F, is left out, so its count can be short.", "Energies are from the valence-band top, and states are counted down to −12 eV. A shell may have gaps between its marks, so its centre is a mean and needn't be a level. Weight in a distant band can pull a mark far out, and the centre too.", "The shares of the highest filled and the lowest empty state are means over any states that are degenerate with them. Those within 0.3 eV can differ, since a flatter band nearby can outweigh that state.", "The empty d shell of Ca is projected on for the shares, and not for the counts.", "The d shell of Ca is wide enough to take in part of the neighbours' states, so its weight in the filled states can be too high.", "The remaining notes are on the crystal's structure and ground state.", "The gap of a halide in r²SCAN is typically 25 to 35% too narrow, by our tests."], "caution": "Some of these results are doubtful; see the notes after them.", "values": {"filled_shells": {"F 2p": {"electrons_per_atom": 5.8, "centre_eV": -0.75, "lower_mark_eV": -1.4, "upper_mark_eV": -0.2}}, "shares_within_0.3_eV_of_the_valence_band_top_percent": {"F 2p": 98, "Ca 3d": 1, "the rest": 1}, "shares_within_0.3_eV_of_the_conduction_band_bottom_percent": {"F 2p": 1, "Ca 3d": 1, "the rest": 98}, "shares_of_the_highest_filled_state_percent": {"F 2p": 99, "the rest": 1}, "shares_of_the_lowest_empty_state_percent": {"Ca 3d": 1, "the rest": 99}}, "structure": {"cell": {"a": 5.959, "b": 8.319, "c": 5.751}, "sites": [["Na", "4c", 0.0515, 0.25, 0.507], ["Ca", "4a", 0, 0, 0], ["F", "4c", 0.4189, 0.25, 0.366], ["F", "8d", 0.1818, 0.5709, 0.323]], "relaxed_in": "r²SCAN", "starting_structure": "a guess, made by putting other elements into another crystal's structure, and relaxing or resizing it with learned potentials"}, "ground_state": {"method": "r²SCAN", "program": "our DFT code", "energy_above_hull_meV_per_atom": 70, "magnetic_order": "none"}, "notes_on_the_results": {"notes": ["The rest of the states lies in shells that aren't named, such as most elements' outer s, or in no orbital, as between the atoms. At the conduction-band bottom it is so large that the named shells are a poor description. Most metals' empty p shells aren't projected on, so their neighbours' counts and shares take in part of that weight."]}, "run_times": {"this_property": ["Our DFT code, r²SCAN single point with density of states, 2 runs (20 atoms, 75 k-points, 700-point k-mesh for the density of states): 25 to 28 s each on 16 vCPUs (Intel Xeon).", "Of these, the runs added for the analysis of the shells (methods run: r²SCAN) used 7.5 vCPU-minutes.", "Of these, the runs added for the analysis of the band edges (methods run: r²SCAN) used 6.7 vCPU-minutes.", "A calculation may also rest on runs that weren't added for it."]}}